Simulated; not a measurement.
{"series": "Wet etching by H₃O⁺ (hydrolysis), with 3 further water molecules: Si(NH₂)₂ in a ring of NH and SiH₂", "what_changes": "the ring's size", "about": "These values are gathered from the members' own records, and the series may have further members that aren't given here. A pair of members is compared in the methods that have both. The methods disagree on it if two put it in opposite orders, each by more than any stated margin, and it's otherwise too close to tell if one is within that margin. Signs are counted likewise. A percentage is null where the mean size is within the margin. Agreement between methods doesn't show that they're right.", "quantities": [{"quantity": "the free-energy barrier at 25 °C, in kJ/mol, as the largest rise from the separate reactants, their complex or an intermediate", "methods_and_checks": ["Each cluster is a free molecule, whose name gives the bond that breaks after a dash, or as atoms 1 and 2 of its SMILES, and one step's rate isn't a film's etch rate. The functionals' values are def2-TZVPD single points by PySCF 2.15.1, in SMD water unless another continuum is named, on B3LYP-D4's structures, which a learned potential proposed, and with B3LYP-D4's vibrations. Any CCSD(T) is Psi4 1.11's DLPNO, with MP2's correction to the basis limit and ωB97M-V's solvation. The separate reactants are the cluster alone, and the etchant with its waters, each at 1 mol/L but for water, which is pure. Every method's barrier is along the path whose top is the lowest found by ωB97M-V, though it may start from a minimum beside that path, and every method's highest free energy is on that same path, which needn't be the lowest by the other methods. These calculations missed their check against measurements. ωB97M-V's barriers are 13 kJ/mol (17%) off on average for molecules in water, and order 49 of 53 clearly different pairs rightly, but its differences are about as far off as the measured ones are large. Against films' etch rates it's 27 kJ/mol (30%) off for Si, Ge and their compounds, and 44 (54%) too low for metals' oxides. It orders only 24 of 35 clear pairs of films rightly, and wrongly makes nitride faster than silica in dilute HF, and Ge slower than Si in H₂O₂.", "Water's own path also runs in such a bath, so a barrier above water's doesn't mean that this etchant slows the step."]}, {"quantity": "the path's highest free energy above the separate reactants at 25 °C, in kJ/mol", "methods_and_checks": ["Each cluster is a free molecule, whose name gives the bond that breaks after a dash, or as atoms 1 and 2 of its SMILES, and one step's rate isn't a film's etch rate. The functionals' values are def2-TZVPD single points by PySCF 2.15.1, in SMD water unless another continuum is named, on B3LYP-D4's structures, which a learned potential proposed, and with B3LYP-D4's vibrations. Any CCSD(T) is Psi4 1.11's DLPNO, with MP2's correction to the basis limit and ωB97M-V's solvation. The separate reactants are the cluster alone, and the etchant with its waters, each at 1 mol/L but for water, which is pure. Every method's barrier is along the path whose top is the lowest found by ωB97M-V, though it may start from a minimum beside that path, and every method's highest free energy is on that same path, which needn't be the lowest by the other methods. These calculations missed their check against measurements. ωB97M-V's barriers are 13 kJ/mol (17%) off on average for molecules in water, and order 49 of 53 clearly different pairs rightly, but its differences are about as far off as the measured ones are large. Against films' etch rates it's 27 kJ/mol (30%) off for Si, Ge and their compounds, and 44 (54%) too low for metals' oxides. It orders only 24 of 35 clear pairs of films rightly, and wrongly makes nitride faster than silica in dilute HF, and Ge slower than Si in H₂O₂.", "Water's own path also runs in such a bath, so a barrier above water's doesn't mean that this etchant slows the step."], "members": [{"member": "Si(NH₂)₂–NH in the ring Si(NH₂)₂NH(SiH₂NH)", "ωB97M-V": 3.0, "PBE0-D3(BJ)": 1.3, "r²SCAN-D4": 1.9, "LC-ωPBE-D3(BJ)": 3.4, "CCSD(T)": 5.5, "ωB97M-V in C-PCM": -1.2}, {"member": "Si(NH₂)₂–NH in the ring Si(NH₂)₂NH(SiH₂NH)₂", "ωB97M-V": 17.1, "PBE0-D3(BJ)": 8.1, "r²SCAN-D4": 6.7, "LC-ωPBE-D3(BJ)": 9.6, "ωB97M-V in C-PCM": 17.9}, {"member": "Si(NH₂)₂–NH in the ring Si(NH₂)₂NH(SiH₂NH)₃", "ωB97M-V": 7.7, "PBE0-D3(BJ)": 1.0, "r²SCAN-D4": 4.3, "LC-ωPBE-D3(BJ)": -0.8, "ωB97M-V in C-PCM": 4.6}], "agreement": {"margin": 4.0, "all methods": {"on_each_member's_sign": {"agree": 1, "disagree": 0, "too_close_to_tell": 2}, "on_each_pair's_order": {"agree": 1, "disagree": 1, "too_close_to_tell": 1}}, "PBE0-D3(BJ) against ωB97M-V": {"on_each_member's_sign": {"agree": 1, "disagree": 0, "too_close_to_tell": 2}, "on_each_pair's_order": {"agree": 2, "disagree": 0, "too_close_to_tell": 1}, "mean_difference": -5.8, "mean_absolute_difference_as_percent_of_the_mean_size": 62.6, "mean_absolute_difference_in_changes_between_members_as_percent_of_their_mean_size": 51.8}, "r²SCAN-D4 against ωB97M-V": {"on_each_member's_sign": {"agree": 2, "disagree": 0, "too_close_to_tell": 1}, "on_each_pair's_order": {"agree": 1, "disagree": 0, "too_close_to_tell": 2}, "mean_difference": -4.97, "mean_absolute_difference_as_percent_of_the_mean_size": 53.6, "mean_absolute_difference_in_changes_between_members_as_percent_of_their_mean_size": 66.0}, "LC-ωPBE-D3(BJ) against ωB97M-V": {"on_each_member's_sign": {"agree": 1, "disagree": 0, "too_close_to_tell": 2}, "on_each_pair's_order": {"agree": 2, "disagree": 1}, "mean_difference": -5.2, "mean_absolute_difference_as_percent_of_the_mean_size": 59.0, "mean_absolute_difference_in_changes_between_members_as_percent_of_their_mean_size": 63.1}, "ωB97M-V in C-PCM against ωB97M-V": {"on_each_member's_sign": {"agree": 2, "disagree": 0, "too_close_to_tell": 1}, "on_each_pair's_order": {"agree": 3, "disagree": 0}, "mean_difference": -2.17, "mean_absolute_difference_as_percent_of_the_mean_size": 29.1, "mean_absolute_difference_in_changes_between_members_as_percent_of_their_mean_size": 35.5}}}]}